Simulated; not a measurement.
{"material": "P2₁/m TiS₃(001) on Imma NiFe₂O₄(100) [spinel (110)]", "family": "junctions of semiconductors and insulators", "design": {"substrate": "NiFe2O4", "film": "TiS3", "fit": 1}, "method": "One abrupt interface between two stoichiometric slabs in vacuum, at 0 K, with the film strained to the substrate. Indices are on the axes of each space group's standard setting. Each crystal was relaxed beforehand in r²SCAN+rVV10 in VASP. The learned potential PET-MAD ranked its faces and endings, and with D3 chose the arrangement, and but for magnetic metals and some other magnets set the film's thinning and inner displacements and each slab's far face, which DFT holds as they are. r²SCAN+rVV10 in our DFT code (PAW, 480 eV, dipole correction) relaxed up to 6 Å on each side of the interface, and the same atoms of each slab alone, for up to three pairs of endings. The values are those of the pair with the highest work of separation less the cost of its two cuts, which is the potential's less what the bare slabs gain in DFT. Band edges are those of the unstrained bulk crystals in HSE06, plus any spin–orbit shift from r²SCAN in VASP, lined up by the atoms' potentials in each slab's middle, and followed to the interface along any field there.", "check_against_measurements": {"summary": "The valence offsets were compared with published measurements on 103 pairs, whatever face was measured, and the conduction offsets on 40, many of them derived from measured gaps. They were 0.91 and 0.93 eV off (root mean square). Half of the valence offsets were within 0.38 eV, but 19 missed by over 1 eV, and the worst by 3.9 eV. Sorted afterwards, those with a face that is said to be made neutral by a partly filled plane, or with a warning of a field, did no better than predicting no change, and those with a gap of over 6 eV were about 1.2 eV off. The work and the dipole are unchecked. About a fifth of the library was added after this comparison: most of its magnets, ordered alloys and semimetals, every crystal of over 24 atoms, and those with Pr, Nd or a noble gas.", "properties": {"valence offset": {"bar": "missed, with a mean error in a change of 0.92 eV, against a bar of 0.35 and 1.76 for predicting no change", "least_change_taken_as_resolved": "0.95 eV"}, "conduction offset": {"bar": "missed, with a mean error in a change of 0.70 eV, against a bar of 0.35 and 1.42 for predicting no change", "least_change_taken_as_resolved": "0.95 eV"}}}, "warnings": ["HSE06 can miss a magnet's gap by over 1 eV. It makes those of iron(III)'s and chromium(III)'s oxides too wide, and those of manganese(II)'s compounds too narrow.", "NiFe₂O₄ is an ordered cell, which stands for a crystal whose mixed atoms are usually disordered.", "Nothing tests how far the two crystals would react in time, or whether this interface could be grown. Other faces, endings or oxygen contents can give very different values."], "caution": "Some of these results are doubtful; see the notes after them.", "substrate": {"formula": "NiFe2O4", "space_group": "Imma", "lattice_lengths_A": [5.864, 5.865, 8.24], "face": "(100)", "cells_in_the_ending": 1, "outer_planes_before_relaxing": "FeO₂, Ni₂Fe₂O₄ at 1.5 Å, Fe₂O₄ at 3.0 Å (the cut goes through a plane of Fe₂O₄, and leaves it partly filled, with FeO₂)", "on_the_relaxed_bare_face": "each element's outermost atom lies at a depth of 0.0 Å for O, 0.2 Å for Fe and 1.5 Å for Ni", "hse06_gap_eV": 2.51, "r2scan_rvv10_gap_without_spin_orbit_coupling_eV": 0.65, "spin_orbit_coupling_included": false, "bare_ionisation_energy_eV": 6.82, "bare_electron_affinity_eV": 4.3}, "film": {"formula": "TiS3", "space_group": "P2_1/m", "lattice_lengths_A": [4.988, 3.403, 8.81], "face": "(001)", "cells_in_the_ending": 1, "outer_planes_before_relaxing": "S₂, Ti at 1.5 Å, S at 2.4 Å", "on_the_relaxed_bare_face": "each element's outermost atom lies at a depth of 0.0 Å for S and 1.5 Å for Ti", "note": "The lattice lengths are the unstrained crystal's, and the bare levels the strained film's.", "hse06_gap_eV": 1.09, "r2scan_rvv10_gap_without_spin_orbit_coupling_eV": 0.49, "spin_orbit_coupling_included": false, "bare_ionisation_energy_eV": 5.77, "bare_electron_affinity_eV": 4.68}, "fit": "3 cells of TiS₃(001) on 1 of NiFe₂O₄(100), with [1-10] along [010], in 48.3 Å² and 184 atoms; the film is strained by −0.9% and −4.2% in the plane and +1.4% along its normal", "values": {"valence_offset_eV": 0.55, "conduction_offset_eV": -0.88, "work_of_separation_J_per_m2": 0.44, "shortest_distance_across_A": 2.56, "interface_dipole_eV": -0.5, "alignment": "straddling (type I), with the lower conduction edge in TiS₃ and the higher valence edge in TiS₃"}, "standard_errors": {}, "definitions": {"valence_offset_eV": "The film's valence edge less the substrate's.", "conduction_offset_eV": "The film's conduction edge less the substrate's.", "work_of_separation_J_per_m2": "The energy to part the interface into two relaxed slabs, with the film still strained.", "shortest_distance_across_A": "The shortest distance between an atom of the substrate and one of the film.", "interface_dipole_eV": "How far joining raises the film's levels against the substrate's, from where a common vacuum level puts them."}, "search": ["the learned potential PET-MAD, with D3's dispersion, relaxed 32 placings, and has a work of separation of 0.38 J/m² for this one", "NiFe₂O₄ ends, before relaxing and in one cell of its face, in FeO₂, Ni₂Fe₂O₄ at 1.5 Å, Fe₂O₄ at 3.0 Å (the cut goes through a plane of Fe₂O₄, and leaves it partly filled, with FeO₂)", "TiS₃ ends, before relaxing and in one cell of its face, in S₂, Ti at 1.5 Å, S at 2.4 Å", "NiFe₂O₄'s indices are on its ordered cell's axes, and its (100) is the (110) face of its parent spinel", "the potential has no spin, and was given Mg in place of Ni and Ga in place of Fe"], "other_endings": [], "bonding": "shortest distance across 2.56 Å (S–Fe, the film's atom first); contacts within 1.17 times their covalent radii and 0.7 Å of both atoms' shortest: S–Fe 2.1 per nm² at 2.56 Å", "magnetism": ["bulk NiFe₂O₄ is ferrimagnetic, with 1.5 µB on Ni, 4.0 µB on Fe and 3.8 µB on Fe (opposed) and 2.0 µB for each formula unit, which came lowest from 7 collinear starts in VASP's r²SCAN before it was relaxed, by 57 meV for each magnetic atom; longer and non-collinear orders weren't tried, and the real crystal's may differ", "in our DFT code's spheres, which differ from VASP's, its magnetic atoms nearest the interface have 3.3 µB on Fe, against 3.4 µB on Fe at the bare face; inside the slab they have 3.5 to 3.8 µB on Fe and 1.6 µB on Ni", "with spins started as in the bulk, the joined cell has 32.0 µB, and its parts 32.0"], "moments_of_the_structures_atoms_bohr_magnetons": [0.06, 3.33, 0.25, 1.54, 1.54, -3.25, -3.5, 0.04, 0.06, 0.04, 0.06, 0.04, 0.11, 3.68, 3.72, -0.02, 0.1, 1.55, 1.55, -3.52, -3.49, 0.12, 0.06, 0.12, 0.06, 0.04, 0.04, 3.8, 3.8, 0.04, 0.02, 1.55, 1.55, -3.52, -3.53, 0.1, 0.11, 0.1, 0.11, 0.04, 0.04, 3.81, 3.81, 0.04, 0.04, 1.55, 1.55, -3.52, -3.52, 0.11, 0.1, 0.11, 0.1, 0.04, 0.04, 3.81, 3.81, 0.04, 0.04, 1.55, 1.55, -3.52, -3.52, 0.11, 0.1, 0.11, 0.1, 0.04, 0.04, 3.81, 3.8, 0.04, 0.04, 1.55, 1.55, -3.52, -3.53, 0.1, 0.11, 0.1, 0.11, 0.03, 0.05, 3.8, 3.8, 0.04, 0.05, 1.54, 1.54, -3.53, -3.51, 0.12, 0.06, 0.12, 0.06, 0.11, -0.03, 3.76, 3.67, 0.12, 0.03, 1.51, 1.5, -3.32, -3.44, 0.04, 0.07, 0.03, 0.05, 0.22, 3.34, 0.06, 0.0, 0.0, -0.0, 0.0, -0.0, -0.0, 0.0, 0.0, -0.0, 0.0, 0.0, -0.0, -0.0, -0.0, -0.0, -0.0, -0.0, -0.0, 0.0, 0.0, -0.0, 0.03, 0.0, -0.0, 0.0, -0.0, -0.0, 0.0, -0.0, -0.0, 0.0, -0.0, -0.0, 0.0, 0.0, -0.0, -0.0, -0.0, -0.0, -0.0, -0.0, -0.0, 0.0, 0.0, -0.0, 0.05, 0.01, 0.01, -0.0, 0.0, -0.0, -0.0, -0.0, -0.0, 0.0, -0.0, 0.0, 0.0, 0.0, -0.0, 0.0, -0.0, -0.0, -0.0, -0.0, -0.0, 0.0, -0.0, -0.0, 0.01, 0.0, 0.0], "structure": {"cell_A": [[5.865, 0.0, 0.0], [0.0, 8.24, 0.0], [0.0, 0.0, 64.0]], "symbols": "O Fe O Ni Ni Fe Fe O O O O O O Fe Fe O O Ni Ni Fe Fe O O O O O O Fe Fe O O Ni Ni Fe Fe O O O O O O Fe Fe O O Ni Ni Fe Fe O O O O O O Fe Fe O O Ni Ni Fe Fe O O O O O O Fe Fe O O Ni Ni Fe Fe O O O O O O Fe Fe O O Ni Ni Fe Fe O O O O O O Fe Fe O O Ni Ni Fe Fe O O O O O Fe O S S Ti S S Ti S S S S Ti S S Ti S S S S Ti S S Ti S S S S Ti S S Ti S S S S Ti S S Ti S S S S Ti S S Ti S S S S Ti S S Ti S S S S Ti S S Ti S S S S Ti S S Ti S S", "substrate_atoms": 112, "positions_from_the_learned_potential_A": [[1.46, 0.15, 7.33], [1.47, 1.89, 7.58], [1.47, 3.67, 7.43], [2.81, 4.22, 8.84], [0.12, 4.22, 8.84], [4.4, 1.18, 9.27], [1.46, 7.28, 8.82], [2.94, 6.17, 8.92], [2.91, 2.11, 8.92], [5.85, 6.17, 8.92], [0.02, 2.11, 8.93], [4.4, 4.18, 10.15], [1.46, 4.0, 10.32], [4.4, 6.18, 10.16], [1.46, 2.09, 10.43], [4.4, 8.12, 10.45], [1.47, 0.17, 10.39], [0.02, 8.2, 11.83], [2.91, 8.2, 11.83], [1.47, 5.12, 11.81], [4.4, 3.23, 11.78], [0.06, 2.06, 11.82], [5.75, 6.16, 11.81], [2.88, 2.06, 11.82], [3.04, 6.16, 11.81], [1.47, 0.07, 13.22], [4.4, 8.17, 13.22], [1.47, 2.06, 13.28], [4.4, 6.18, 13.28], [1.47, 4.05, 13.34], [4.4, 4.19, 13.34], [2.93, 4.12, 14.74], [5.87, 4.12, 14.74], [4.4, 1.01, 14.74], [1.47, 7.23, 14.74], [3.01, 6.16, 14.74], [2.85, 2.08, 14.74], [5.79, 6.16, 14.74], [0.08, 2.08, 14.74], [4.4, 4.19, 16.15], [1.47, 4.05, 16.15], [4.4, 6.18, 16.21], [1.47, 2.06, 16.21], [4.4, 8.17, 16.27], [1.47, 0.07, 16.27], [0.0, 0.0, 17.68], [2.93, 0.0, 17.68], [1.47, 5.13, 17.68], [4.4, 3.11, 17.68], [0.08, 2.04, 17.68], [5.79, 6.2, 17.68], [2.85, 2.04, 17.68], [3.01, 6.2, 17.68], [1.47, 0.07, 19.08], [4.4, 8.17, 19.08], [1.47, 2.06, 19.14], [4.4, 6.18, 19.14], [1.47, 4.05, 19.2], [4.4, 4.19, 19.2], [2.93, 4.12, 20.61], [0.0, 4.12, 20.61], [4.4, 1.01, 20.61], [1.47, 7.23, 20.61], [3.01, 6.16, 20.61], [2.85, 2.08, 20.61], [5.79, 6.16, 20.61], [0.08, 2.08, 20.61], [4.4, 4.19, 22.02], [1.47, 4.05, 22.02], [4.4, 6.18, 22.07], [1.47, 2.06, 22.07], [4.4, 8.17, 22.13], [1.47, 0.07, 22.13], [0.0, 0.0, 23.54], [2.93, 0.0, 23.54], [1.47, 5.13, 23.54], [4.4, 3.11, 23.54], [0.08, 2.04, 23.54], [5.79, 6.2, 23.54], [2.85, 2.04, 23.54], [3.01, 6.2, 23.54], [1.47, 0.07, 24.95], [4.4, 8.17, 24.95], [1.47, 2.06, 25.01], [4.4, 6.18, 25.01], [1.47, 4.05, 25.06], [4.4, 4.19, 25.06], [2.95, 4.08, 26.45], [5.85, 4.08, 26.45], [4.4, 1.0, 26.47], [1.46, 7.34, 26.5], [2.99, 6.18, 26.46], [2.82, 2.04, 26.47], [5.81, 6.18, 26.47], [0.11, 2.04, 26.47], [4.4, 4.29, 27.87], [1.47, 4.0, 27.84], [4.4, 6.2, 27.87], [1.45, 2.06, 28.12], [4.41, 8.11, 27.95], [1.46, 0.05, 28.13], [5.75, 0.1, 29.44], [3.05, 0.09, 29.42], [1.48, 5.3, 29.04], [4.37, 3.15, 29.41], [0.0, 2.06, 29.36], [5.84, 6.21, 29.4], [2.9, 2.04, 29.35], [2.96, 6.24, 29.36], [4.4, 7.84, 30.82], [4.4, 6.03, 30.76], [4.28, 4.25, 30.88], [2.33, 1.43, 56.66], [0.06, 2.99, 56.67], [0.22, 4.96, 55.16], [2.18, 3.58, 54.22], [5.11, 3.58, 53.38], [1.2, 2.21, 52.44], [1.36, 4.19, 50.94], [2.99, 2.98, 50.92], [5.19, 3.56, 47.83], [0.95, 2.35, 47.82], [1.11, 4.33, 46.32], [3.07, 2.95, 45.37], [0.14, 2.96, 44.52], [2.09, 1.58, 43.57], [2.25, 3.56, 42.08], [5.83, 5.1, 42.05], [0.22, 2.94, 38.97], [1.84, 1.73, 38.96], [2.0, 3.7, 37.45], [0.05, 5.07, 36.51], [1.02, 2.33, 35.67], [4.93, 3.69, 34.72], [3.13, 2.93, 33.28], [0.86, 4.49, 33.18], [4.29, 4.18, 56.66], [2.01, 5.73, 56.67], [2.17, 7.7, 55.16], [4.13, 6.33, 54.22], [1.2, 6.33, 53.38], [3.15, 4.95, 52.44], [3.31, 6.94, 50.94], [4.94, 5.73, 50.92], [1.28, 6.31, 47.83], [2.91, 5.1, 47.82], [3.07, 7.08, 46.32], [5.02, 5.7, 45.37], [2.09, 5.7, 44.52], [4.05, 4.33, 43.57], [4.2, 6.31, 42.08], [1.92, 7.85, 42.05], [2.17, 5.68, 38.97], [3.8, 4.48, 38.96], [3.96, 6.45, 37.45], [2.01, 7.84, 36.52], [2.98, 5.08, 35.68], [1.03, 6.47, 34.75], [5.11, 5.71, 33.28], [2.81, 7.19, 33.31], [0.38, 6.93, 56.66], [3.97, 0.24, 56.67], [4.13, 2.21, 55.16], [0.22, 0.83, 54.22], [3.16, 0.83, 53.38], [5.11, 7.7, 52.44], [5.27, 1.44, 50.94], [1.03, 0.24, 50.92], [3.24, 0.82, 47.83], [4.86, 7.85, 47.82], [5.02, 1.58, 46.32], [1.11, 0.21, 45.37], [4.05, 0.21, 44.52], [0.14, 7.08, 43.57], [0.29, 0.82, 42.08], [3.88, 2.36, 42.05], [4.13, 0.19, 38.97], [5.76, 7.22, 38.96], [0.05, 0.96, 37.45], [3.96, 2.33, 36.51], [4.94, 7.84, 35.67], [2.98, 0.96, 34.72], [1.22, 0.19, 33.13], [4.75, 1.74, 33.19]], "relaxed_positions_A": [[1.46, 0.15, 7.33], [1.47, 1.89, 7.58], [1.47, 3.67, 7.43], [2.81, 4.22, 8.84], [0.12, 4.22, 8.84], [4.4, 1.18, 9.27], [1.46, 7.28, 8.82], [2.94, 6.17, 8.92], [2.91, 2.11, 8.92], [5.85, 6.17, 8.92], [0.02, 2.11, 8.93], [4.4, 4.18, 10.15], [1.46, 4.0, 10.32], [4.4, 6.18, 10.16], [1.46, 2.09, 10.43], [4.4, 8.12, 10.45], [1.47, 0.17, 10.39], [0.02, 8.2, 11.83], [2.91, 8.2, 11.83], [1.47, 5.12, 11.81], [4.4, 3.23, 11.78], [0.06, 2.06, 11.82], [5.75, 6.16, 11.81], [2.88, 2.06, 11.82], [3.04, 6.16, 11.81], [1.47, 0.07, 13.22], [4.4, 8.17, 13.22], [1.47, 2.06, 13.28], [4.4, 6.18, 13.28], [1.47, 4.05, 13.34], [4.4, 4.19, 13.34], [2.93, 4.12, 14.74], [5.87, 4.12, 14.74], [4.4, 1.01, 14.74], [1.47, 7.23, 14.74], [3.01, 6.16, 14.74], [2.85, 2.08, 14.74], [5.79, 6.16, 14.74], [0.08, 2.08, 14.74], [4.4, 4.19, 16.15], [1.47, 4.05, 16.15], [4.4, 6.18, 16.21], [1.47, 2.06, 16.21], [4.4, 8.17, 16.27], [1.47, 0.07, 16.27], [0.0, 0.0, 17.68], [2.93, 0.0, 17.68], [1.47, 5.13, 17.68], [4.4, 3.11, 17.68], [0.08, 2.04, 17.68], [5.79, 6.2, 17.68], [2.85, 2.04, 17.68], [3.01, 6.2, 17.68], [1.47, 0.07, 19.08], [4.4, 8.17, 19.08], [1.47, 2.06, 19.14], [4.4, 6.18, 19.14], [1.47, 4.05, 19.2], [4.4, 4.19, 19.2], [2.93, 4.12, 20.61], [0.0, 4.12, 20.61], [4.4, 1.01, 20.61], [1.47, 7.23, 20.61], [3.01, 6.16, 20.61], [2.85, 2.08, 20.61], [5.79, 6.16, 20.61], [0.08, 2.08, 20.61], [4.4, 4.19, 22.02], [1.47, 4.05, 22.02], [4.4, 6.18, 22.07], [1.47, 2.06, 22.07], [4.4, 8.17, 22.13], [1.47, 0.07, 22.13], [0.0, 0.0, 23.54], [2.93, 0.0, 23.54], [1.47, 5.13, 23.54], [4.4, 3.11, 23.54], [0.08, 2.04, 23.54], [5.79, 6.2, 23.54], [2.85, 2.04, 23.54], [3.01, 6.2, 23.54], [1.47, 0.07, 24.95], [4.4, 8.17, 24.95], [1.47, 2.06, 25.01], [4.4, 6.18, 25.01], [1.47, 4.05, 25.06], [4.4, 4.19, 25.06], [2.93, 4.1, 26.46], [5.86, 4.1, 26.46], [4.4, 1.05, 26.45], [1.47, 7.27, 26.49], [2.99, 6.16, 26.48], [2.84, 2.07, 26.46], [5.81, 6.16, 26.48], [0.09, 2.07, 26.46], [4.4, 4.2, 27.88], [1.47, 4.03, 27.87], [4.4, 6.15, 27.89], [1.45, 2.05, 28.13], [4.4, 8.14, 27.94], [1.46, 0.05, 28.08], [5.78, 0.05, 29.38], [3.02, 0.06, 29.36], [1.48, 5.23, 29.21], [4.38, 3.09, 29.45], [0.01, 2.02, 29.37], [5.83, 6.22, 29.44], [2.9, 2.01, 29.36], [2.97, 6.26, 29.42], [4.4, 7.98, 30.75], [4.4, 6.11, 30.79], [4.28, 4.32, 30.79], [2.33, 1.45, 56.63], [0.06, 3.0, 56.63], [0.22, 4.97, 55.13], [2.18, 3.59, 54.18], [5.11, 3.59, 53.34], [1.2, 2.22, 52.4], [1.36, 4.2, 50.9], [2.99, 3.0, 50.88], [5.19, 3.58, 47.79], [0.96, 2.37, 47.78], [1.11, 4.34, 46.28], [3.07, 2.97, 45.33], [0.14, 2.97, 44.48], [2.09, 1.59, 43.54], [2.25, 3.57, 42.04], [5.83, 5.12, 42.02], [0.22, 2.95, 38.93], [1.85, 1.74, 38.92], [2.01, 3.72, 37.42], [0.05, 5.08, 36.47], [1.03, 2.34, 35.62], [4.93, 3.7, 34.68], [3.15, 2.97, 33.21], [0.83, 4.48, 33.11], [4.29, 4.19, 56.63], [2.01, 5.75, 56.63], [2.18, 7.71, 55.13], [4.13, 6.34, 54.18], [1.2, 6.34, 53.34], [3.16, 4.97, 52.4], [3.31, 6.95, 50.9], [4.94, 5.74, 50.88], [1.28, 6.32, 47.79], [2.91, 5.11, 47.78], [3.07, 7.09, 46.28], [5.02, 5.71, 45.33], [2.09, 5.71, 44.48], [4.05, 4.34, 43.54], [4.2, 6.32, 42.04], [1.92, 7.86, 42.02], [2.17, 5.7, 38.93], [3.8, 4.49, 38.92], [3.96, 6.46, 37.42], [2.01, 7.84, 36.48], [2.98, 5.08, 35.63], [1.04, 6.48, 34.71], [5.11, 5.76, 33.23], [2.8, 7.18, 33.22], [0.38, 6.94, 56.63], [3.97, 0.25, 56.63], [4.13, 2.22, 55.13], [0.22, 0.85, 54.18], [3.16, 0.84, 53.34], [5.11, 7.71, 52.4], [5.27, 1.45, 50.9], [1.03, 0.25, 50.88], [3.24, 0.83, 47.79], [4.87, 7.86, 47.78], [5.02, 1.6, 46.28], [1.11, 0.22, 45.33], [4.05, 0.22, 44.48], [0.14, 7.09, 43.54], [0.29, 0.83, 42.04], [3.88, 2.37, 42.02], [4.13, 0.2, 38.93], [5.76, 7.23, 38.92], [0.05, 0.97, 37.42], [3.96, 2.34, 36.48], [4.94, 7.85, 35.63], [2.99, 0.97, 34.68], [1.23, 0.22, 33.1], [4.74, 1.72, 33.16]], "largest_force_eV_per_A": 0.066}, "notes_on_the_results": {"warnings": ["NiFe₂O₄'s bare levels, and so the dipole, are those of its partly filled plane, and may be far from a real surface's. So may the line-up, where the crystals hardly bond."]}, "run_times": ["structure search with the learned potential PET-MAD and D3 (184 atoms): 518 s on 16 vCPUs (AMD EPYC).", "r²SCAN+rVV10 potentials and edges of a bulk crystal in our DFT code, 2 runs (8 to 14 atoms): 4 to 14 s each on 16 vCPUs (AMD EPYC).", "HSE06 band edges of a bulk crystal in our DFT code, 2 runs (8 to 14 atoms): 6 to 34 s each on 16 vCPUs (AMD EPYC).", "r²SCAN+rVV10 relaxation of a slab in our DFT code, 3 runs (72 to 184 atoms): 58 to 3,309 s each on 16 vCPUs (Intel Xeon).", "r²SCAN+rVV10 single point of a slab in our DFT code (184 atoms): 557 s on 60 vCPUs (Intel Xeon).", "r²SCAN+rVV10 single point of a slab in our DFT code, 2 runs (72 to 112 atoms): 48 to 277 s each on 16 vCPUs (Intel Xeon)."]}